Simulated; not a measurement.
{"property": "nucleation of a metal on a surface: a small cluster, flat against heaped", "metal": "W", "atoms": 2, "substrate": "monolayer MoSe₂", "series": ["W clusters on monolayer MoSe₂, by the number of atoms", "Clusters of 2 atoms on monolayer MoSe₂, by the metal", "Clusters of 2 W atoms, by the substrate"], "slab": "It's one free-standing layer. Its cell has 48 atoms.", "method": "Plane-wave PAW DFT in our DFT code, with a dipole correction, a 2×2 k-mesh and 0.03 eV of Gaussian smearing, from which the energies are extrapolated to none. r²SCAN+rVV10 (cutoff 450 eV) chose the structures. PBEsol (420 eV) and rev-vdW-DF2 (420 eV) relaxed those again wherever they give a value, with no wider search. Each of these has its own lattice constant. HSE06+D3(BJ) (420 eV) gives single points on r²SCAN+rVV10's structures. In our DFT code each final energy had a search for lower electronic states with collinear spins, which doesn't try every magnetic order. There is no spin–orbit, zero-point or thermal term, and no vibrations were calculated. The free atom is in each method's lowest state, which needn't be the real atom's.", "search": "The learned potentials PET-MAD-S v1.6.0 and PET-OMat-S v1.0.0 (with D3) and a third one relaxed 350 random, grown and altered starts, and any that split or came within 4.3 Å of its periodic image was dropped. r²SCAN+rVV10 at 450 eV on a 1×1 k-mesh shifted off Γ began to relax 17 of their low structures, and went on with 9, of which 5 had the full settings. A potential also chose some of the relaxations' steps, but every structure here ends on DFT's own forces (at most 0.06 eV/Å, or 0.08 in the other relaxed methods).", "definitions": "A cluster is heaped if an atom sits on top of others, or stands over 1.2 Å above one and clearly further from the slab, so an upright one counts. Any other is called flat, and can be tilted, puckered or even three-dimensional. Either may be a saddle. One under which a bond of the slab has parted counts apart, as reacted. Reactions, alloying and defects weren't searched for. But for their difference, the energies are of the lower of flat and heaped, and a positive binding is a gain.", "known_errors": "This method missed our own marks against measurements. In r²SCAN+rVV10, dimers' binding on metals had a median error of 47% (0.09 eV; always guessing the measured median gives 34%), too strong in 6 of 14, with the right sign in 10 of 11 changes over 0.1 eV. Lone atoms' binding, nearly all on metals, had a median error of 26% (0.53 eV; always guessing the measured median gives 15%), too strong in 21 of 26, with the right sign in 48 of 62 changes over 0.1 eV. Whether the flat cluster of six is the lower gave the observed wetting in 50 of 59 pairs, and wrongly said 'wets' in 9 and 'does not wet' in 0, while guessing that metals alone are wetted gets 50. No nitride, silica or passivated face was among these. A search of twice the effort from another seed, on 25 random pairs of this sort, ended over 0.1 eV lower for 8 of 129 structures and as much higher for 1 (by at most 1.2 eV, or 11% of that one's binding against free atoms). It found 6 forms that the first hadn't, and missed 3. With a denser mesh (and a metal one layer thicker) or a wider sheet, the binding per atom of 12 clusters of four against free atoms moved by at most 0.09 eV (2%). Heaped less flat moved by at most 0.11 eV (10% of its mean size), but for one case whose new search missed the lowest heap, by 2.0 eV.", "doubts": ["Some of these results are doubtful; see the notes after them."], "energies_eV": {"heaped less flat, for the whole cluster (positive if flat is lower)": {"r²SCAN+rVV10": 0.07, "PBEsol": 0.15, "rev-vdW-DF2": 0.16, "HSE06+D3(BJ)": 0.1}, "binding per atom, against lone adatoms": {"r²SCAN+rVV10": 1.27, "HSE06+D3(BJ)": 1.14}, "binding of the last atom, against a lone adatom": {"r²SCAN+rVV10": 2.54, "HSE06+D3(BJ)": 2.28}, "energy per atom over the bulk metal": {"r²SCAN+rVV10": 5.51, "PBEsol": 5.46, "rev-vdW-DF2": 5.18}, "binding per atom, against free atoms": {"r²SCAN+rVV10": 2.85, "PBEsol": 3.69, "rev-vdW-DF2": 3.56, "HSE06+D3(BJ)": 2.92}}, "agreement_on_the_sign": {"heaped less flat, for the whole cluster (positive if flat is lower)": "all 4 methods agree", "binding per atom, against lone adatoms": "all 4 methods agree"}, "reacted_over_the_lowest_intact_in_r²SCAN+rVV10_eV": -4.44, "structures_in_r²SCAN+rVV10": {"surface_cell_ang": [[13.22, 0.0], [6.61, 11.44]], "flat": {"shape": "a line", "raised_atoms": 0, "distances_between_neighbours_ang": [2.14], "each_atom's_nearest_in_the_slab_ang": ["Se 2.67, Se 2.67", "Se 2.60"], "heights_over_the_clean_slab's_highest_atom_but_H_ang": [2.11, 2.53], "largest_move_of_a_slab_atom_but_H_ang": 0.03, "bader_charge_e": 0.53, "atoms'_Hirshfeld_moments_muB": [-1.9, 2.1], "moment_of_the_cell_muB": 0.0, "highest_filled_and_lowest_empty_level_on_the_mesh_from_the_vacuum_eV": [-4.4, -3.84], "binding_within_the_cluster_lifted_off_and_frozen_eV": 3.77, "binding_of_that_frozen_cluster_to_the_slab_eV": 1.92, "distance_to_its_periodic_image_ang": 11.5, "atoms_from_its_middle_ang": ["W 0.00 -1.05 -0.21", "W 0.00 1.05 0.21"], "nearest_slab_atoms_ang": ["Se 0.00 1.69 -2.31", "Se 1.65 -1.19 -2.31", "Se -1.65 -1.19 -2.31"]}, "heaped": {"shape": "a line", "raised_atoms": 1, "distances_between_neighbours_ang": [2.2], "each_atom's_nearest_in_the_slab_ang": ["Se 4.26", "Se 2.54, Se 2.55, Se 2.55"], "heights_over_the_clean_slab's_highest_atom_but_H_ang": [3.83, 1.63], "largest_move_of_a_slab_atom_but_H_ang": 0.12, "bader_charge_e": 0.47, "atoms'_Hirshfeld_moments_muB": [2.7, -1.5], "moment_of_the_cell_muB": 0.0, "highest_filled_and_lowest_empty_level_on_the_mesh_from_the_vacuum_eV": [-4.69, -3.78], "binding_within_the_cluster_lifted_off_and_frozen_eV": 3.7, "binding_of_that_frozen_cluster_to_the_slab_eV": 1.92, "distance_to_its_periodic_image_ang": 13.2, "atoms_from_its_middle_ang": ["W 0.01 0.00 1.10", "W -0.01 0.00 -1.10"], "nearest_slab_atoms_ang": ["Se 1.73 1.00 -2.66", "Se -1.75 1.00 -2.66", "Se -0.01 -2.01 -2.66", "Mo -0.01 0.00 -4.30"]}, "reacted": {"shape": "a line", "distances_between_neighbours_ang": [2.31], "each_atom's_nearest_in_the_slab_ang": ["Se 2.63, Mo 2.63, Mo 2.63, Se 2.76, Se 2.76, Mo 2.97", "Se 2.36, Se 2.51, Se 2.51"], "heights_over_the_clean_slab's_highest_atom_but_H_ang": [0.14, 1.28], "slab_bonds_parted": {"Mo–Se": 3}, "largest_move_of_a_slab_atom_but_H_ang": 2.8, "bader_charge_e": 1.33, "atoms'_Hirshfeld_moments_muB": [0.0, 0.0], "moment_of_the_cell_muB": 0.0, "highest_filled_and_lowest_empty_level_on_the_mesh_from_the_vacuum_eV": [-4.84, -4.2], "distance_to_its_periodic_image_ang": 11.6, "atoms_from_its_middle_ang": ["W -0.87 0.50 -0.57", "W 0.87 -0.50 0.57"], "nearest_slab_atoms_ang": ["Se -0.72 0.41 2.06", "Se 1.22 -2.64 -0.71", "Se 2.89 0.26 -0.71", "Mo -2.06 -0.78 -2.55", "Mo -0.36 2.17 -2.55", "Se -3.61 0.21 -0.75", "Se -1.99 3.02 -0.75", "Mo 1.18 -0.68 -2.36", "Se -2.01 -2.61 -0.80", "Se 1.26 3.04 -0.80"]}}, "states_in_HSE06+D3(BJ)": {"flat": {"moment_of_the_cell_muB": 0.0, "highest_filled_and_lowest_empty_level_on_the_mesh_from_the_vacuum_eV": [-4.49, -3.63]}, "heaped": {"moment_of_the_cell_muB": 0.0, "highest_filled_and_lowest_empty_level_on_the_mesh_from_the_vacuum_eV": [-4.78, -3.62]}, "clean slab": {"band_edges_from_the_vacuum_on_a_3x3_mesh_through_Gamma_eV": [-5.72, -3.81]}, "D3's_part_of_heaped_less_flat_which_can_jump_with_coordination_eV": 0.15}, "lone_adatom": {"binding_against_the_free_atom_eV": {"r²SCAN+rVV10": 1.58, "HSE06+D3(BJ)": 1.78}, "in_r²SCAN+rVV10": {"each_atom's_nearest_in_the_slab_ang": ["Se 2.51, Se 2.51, Se 2.51"], "heights_over_the_clean_slab's_highest_atom_but_H_ang": [1.57], "largest_move_of_a_slab_atom_but_H_ang": 0.14, "bader_charge_e": 0.54, "atoms'_Hirshfeld_moments_muB": [3.9], "moment_of_the_cell_muB": 6.0, "highest_filled_and_lowest_empty_level_on_the_mesh_from_the_vacuum_eV": [-4.77, -4.05]}}, "free_atom's_unpaired_electrons": {"r²SCAN+rVV10": 6.0, "PBEsol": 6.0, "rev-vdW-DF2": 6.0, "HSE06+D3(BJ)": 6.0, "r²SCAN+rVV10 in VASP": 6.0}, "bulk_metal_cohesive_energy_eV": {"r²SCAN+rVV10": 8.35, "PBEsol": 9.14, "rev-vdW-DF2": 8.73}, "clean_slab_in_r²SCAN+rVV10": {"band_edges_from_the_vacuum_on_a_3x3_mesh_through_Gamma_eV": [-5.58, -4.01]}, "notes_on_the_results": {"doubts": ["With 1 and 2 W a reacted structure lies lower in r²SCAN+rVV10, so the intact ones that the energies use are only metastable."]}, "run_times": ["relaxations with a learned potential, and not DFT, 6 runs (49 to 50 atoms): 1 to 11 s each on one shared H100.", "search for a cluster's structures on the learned potential PET-MAD-S v1.6.0, 2 runs (49 to 50 atoms): 109 to 179 s each on 8 vCPUs (Intel Xeon).", "search for a cluster's structures on the learned potential PET-OMat-S v1.0.0, 2 runs (49 to 50 atoms): 68 to 211 s each on 8 vCPUs (Intel Xeon).", "r²SCAN+rVV10 points of a first look at a cluster (first steps chosen on PET-MAD-S v1.6.0, corrected to them), in our DFT code, 10 runs (49 to 50 atoms): 132 to 285 s each on 8 vCPUs (AMD EPYC).", "r²SCAN+rVV10 points of a first look at a cluster (first steps chosen on PET-OMat-S v1.0.0, corrected to them), in our DFT code, 9 runs (49 to 50 atoms): 124 to 316 s each on 8 vCPUs (AMD EPYC).", "r²SCAN+rVV10 points of a first look at a cluster, in our DFT code, 5 runs (49 to 50 atoms): 115 to 178 s each on 8 vCPUs (AMD EPYC).", "r²SCAN+rVV10 points that relax a cluster (first steps chosen on PET-MAD-S v1.6.0, corrected to them), in our DFT code, 5 runs (49 to 50 atoms): 28 to 92 s each on 8 vCPUs (AMD EPYC).", "r²SCAN+rVV10 points that relax a cluster (first steps chosen on PET-OMat-S v1.0.0, corrected to them), in our DFT code, 5 runs (49 to 50 atoms): 68 to 432 s each on 8 vCPUs (AMD EPYC).", "r²SCAN+rVV10 points that relax a cluster, in our DFT code, 2 runs (49 to 50 atoms): 155 to 170 s each on 8 vCPUs (AMD EPYC).", "r²SCAN+rVV10 points that relax a cluster, with the search for lower states (first steps chosen on PET-MAD-S v1.6.0, corrected to them), in our DFT code, 3 runs (49 to 50 atoms): 271 to 590 s each on 16 vCPUs (AMD EPYC, Intel Xeon).", "r²SCAN+rVV10 points that relax a cluster, with the search for lower states (first steps chosen on PET-OMat-S v1.0.0, corrected to them), in our DFT code, 3 runs (49 to 50 atoms): 428 to 1,502 s each on 16 vCPUs (AMD EPYC, Intel Xeon).", "r²SCAN+rVV10 points that relax a cluster, with the search for lower states, in our DFT code (50 atoms): 322 s on 16 vCPUs (Intel Xeon 6975P-C).", "PBEsol points that relax a cluster, with the search for lower states (first steps chosen on PET-OMat-S v1.0.0, corrected to them), in our DFT code, 2 runs (49 to 50 atoms): 342 to 1,260 s each on 16 vCPUs (Intel Xeon).", "rev-vdW-DF2 points that relax a cluster, with the search for lower states (first steps chosen on PET-OMat-S v1.0.0, corrected to them), in our DFT code, 2 runs (49 to 50 atoms): 117 to 704 s each on 16 vCPUs (AMD EPYC, Intel Xeon).", "HSE06+D3(BJ) single point of a cluster on its slab, with the search for lower states, in our DFT code, 3 runs (49 to 50 atoms): 723 to 1,387 s each on 32 vCPUs (AMD EPYC, Intel Xeon).", "r²SCAN+rVV10 single points of a cluster lifted off its slab, with the search for lower states, in our DFT code, 2 runs (2 atoms): 173 to 235 s each on 8 vCPUs (Intel Xeon).", "PBEsol points that relax a cluster, with the search for lower states, in our DFT code (50 atoms): 353 s on 16 vCPUs (Intel Xeon 6975P-C).", "rev-vdW-DF2 points that relax a cluster, with the search for lower states, in our DFT code (50 atoms): 363 s on 16 vCPUs (Intel Xeon).", "r²SCAN+rVV10 scan of a sheet's lattice constant in our DFT code (3 atoms): 17 s on 8 vCPUs (AMD EPYC).", "r²SCAN+rVV10 relaxation of a clean slab in our DFT code (48 atoms): 261 s on 16 vCPUs (AMD EPYC).", "test of whether clusters break a slab's bonds, on the learned potential PET-MAD-S v1.6.0 (52 atoms): 120 s on 4 vCPUs (AMD EPYC).", "test of whether clusters break a slab's bonds, on the learned potential PET-OMat-S v1.0.0 (52 atoms): 107 s on 4 vCPUs (AMD EPYC).", "PBEsol scan of a sheet's lattice constant in our DFT code (3 atoms): 14 s on 8 vCPUs (AMD EPYC).", "PBEsol relaxation of a clean slab in our DFT code, 2 runs (48 atoms): 10 to 59 s each on 16 vCPUs (AMD EPYC).", "rev-vdW-DF2 scan of a sheet's lattice constant in our DFT code (3 atoms): 22 s on 8 vCPUs (AMD EPYC).", "rev-vdW-DF2 relaxation of a clean slab in our DFT code, 2 runs (48 atoms): 15 to 73 s each on 16 vCPUs (AMD EPYC).", "r²SCAN+rVV10 single point of a clean slab, with the search for lower states, in our DFT code (48 atoms): 196 s on 16 vCPUs (AMD EPYC).", "r²SCAN+rVV10 states of a free atom in our DFT code (1 atoms): 31 s on 8 vCPUs (AMD EPYC).", "r²SCAN+rVV10 relaxation of a bulk metal in our DFT code (1 atoms): 9 s on 8 vCPUs (AMD EPYC).", "r²SCAN+rVV10 single point of a clean slab, for its band edges, in our DFT code (48 atoms): 8 s on one H100.", "PBEsol single point of a clean slab, with the search for lower states, in our DFT code (48 atoms): 48 s on 16 vCPUs (AMD EPYC).", "PBEsol states of a free atom in our DFT code (1 atoms): 13 s on 8 vCPUs (AMD EPYC).", "PBEsol relaxation of a bulk metal in our DFT code (1 atoms): 8 s on 8 vCPUs (AMD EPYC).", "rev-vdW-DF2 single point of a clean slab, with the search for lower states, in our DFT code (48 atoms): 58 s on 16 vCPUs (AMD EPYC).", "rev-vdW-DF2 states of a free atom in our DFT code (1 atoms): 30 s on 8 vCPUs (AMD EPYC).", "rev-vdW-DF2 relaxation of a bulk metal in our DFT code (1 atoms): 12 s on 8 vCPUs (AMD EPYC).", "HSE06+D3(BJ) single point of a clean slab, with the search for lower states, in our DFT code (48 atoms): 37 s on one H200.", "HSE06+D3(BJ) states of a free atom in our DFT code (1 atoms): 27 s on 8 vCPUs (AMD EPYC).", "HSE06+D3(BJ) single point of a clean slab, for its band edges, in our DFT code (48 atoms): 8 s on one H200."]}